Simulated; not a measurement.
{"formula": "Sc2MgIn5", "space_group": "Pbam", "property": "orbital make-up of the electronic states", "method": {"name": "r²SCAN, with Löwdin's projections of the states", "program": "our DFT code", "known_error": "In our tests on 61 crystals, our DFT code and VASP agreed within 0.05 eV on a centre and 1 point on a share nine times in ten, but another choice of orbitals often changes a share by 10 to 60% of itself, and typically moves a centre by 0.1 eV, or by 0.3 for an early metal's d and 0.7 for a metal's p."}, "notes": ["Our DFT code projects the states on free atoms' orbitals, made orthogonal by Löwdin's method, and our own script averages over energy, so counts and shares are approximate.", "A shell's centre is the mean energy of the middle 80% of its filled states, over all its element's atoms, and its marks are the means around their 10% and 90% points. Its count includes its share of the bonds, so a formally empty shell has one too.", "Energies are from the Fermi level, and states are counted down to −17 eV. A shell may have gaps between its marks, so its centre is a mean and needn't be a level. Weight in a distant band can pull a mark far out, and the centre too.", "Densities of states are of both spins, and are converged to about 5%, except beside narrow peaks and in dips. Those at the Fermi level are averaged over about 0.1 eV, so beside a steep edge they take in its tail.", "The rest of the states lies in shells that aren't named, such as most elements' outer s, or in no orbital, as between the atoms. Most metals' empty p shells aren't projected on, so their neighbours' counts and shares take in part of that weight.", "The d shell of Sc is wide enough to take in part of the neighbours' states, so its weight in the filled states and at the Fermi level can be too high.", "These states are calculated without spin–orbit coupling, which would split In 5p."], "values": {"filled_shells": {"Sc 3d": {"electrons_per_atom": 2.0, "centre_eV": -1.64, "lower_mark_eV": -4.9, "upper_mark_eV": -0.3}, "In 5s": {"electrons_per_atom": 1.2, "centre_eV": -5.79, "lower_mark_eV": -8.8, "upper_mark_eV": -2.1}, "In 5p": {"electrons_per_atom": 2.3, "centre_eV": -3.23, "lower_mark_eV": -7.4, "upper_mark_eV": -0.8}}, "states_at_the_fermi_level_per_eV_per_atom": 0.37, "mean_states_per_eV_per_atom_in_ranges_from_the_fermi_level": {"−1.5 to 0 eV": 0.46, "−0.3 to 0 eV": 0.35, "0 to 0.3 eV": 0.39, "0 to 1.5 eV": 0.53}, "shares_at_the_fermi_level_percent": {"Sc 3d": 49, "In 5p": 36, "In 5s": 9, "the rest": 6}, "states_at_the_fermi_level_per_eV_per_atom_of_its_element": {"Sc 3d": 0.72, "In 5s": 0.056, "In 5p": 0.21}}, "structure": {"cell": {"a": 6.289, "b": 12.583, "c": 4.477}, "sites": [["Sc", "4g", 0.2355, 0.3699, 0], ["Mg", "2b", 0, 0, 0.5], ["In", "2d", 0, 0.5, 0.5], ["In", "4g", 0.2344, 0.1188, 0], ["In", "4h", 0.0127, 0.7548, 0.5]], "relaxed_in": "r²SCAN", "starting_structure": "a guess, made by putting other elements into another crystal's structure, and relaxing or resizing it with learned potentials"}, "ground_state": {"method": "r²SCAN", "program": "our DFT code", "energy_above_hull_meV_per_atom": 0, "magnetic_order": "none"}, "notes_on_the_results": {"notes": ["Within 1.5 eV of the Fermi level the density of states, per eV and atom and averaged over about 0.1 eV, is highest (0.85) at the upper end of that range. Within 1.5 eV of the Fermi level it is lowest (0.34) at −0.30 eV."]}, "run_times": {"this_property": ["Our DFT code, r²SCAN single point with density of states (16 atoms, 144 k-points, 990-point k-mesh for the density of states): 49 s on 16 vCPUs (AMD EPYC)."]}}